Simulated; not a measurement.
{"formula": "CsSr4(BO3)3", "space_group": "Ama2", "property": "effective masses", "method": {"name": "r²SCAN without spin–orbit coupling or phonons, as the bare bands' conductivity masses, averaged over each edge's carriers at 300 K", "program": "The DFT code and BoltzTraP2 26.3.1", "known_error": "We have no test on bands as narrow as its holes', whose masses depend strongly on the functional, and whose real carriers often hop as small polarons, while in our tests the electrons' masses of 12 semiconductors were 8% off HSE06's."}, "notes": ["A carrier's mass is the harmonic mean over directions.", "The distance to the next band is the least at one k-point, among the states within 0.1 eV of the edge.", "The remaining notes are on the crystal's structure and ground state.", "The gap in r²SCAN is typically 20 to 30% too narrow, by our tests."], "values": {"electron_mass_mₑ": 1.1, "electron_masses_by_direction_mₑ": {"along b": 0.66, "along c": 1.0, "along a": 7.2}, "electron_density_of_states_mass_mₑ": 2.9, "effective_density_of_conduction_states_at_300_K_per_cm3": 1.2e+20, "conduction_bottom_at": "Γ", "distance_to_the_next_conduction_band_eV": 0.11, "hole_mass_mₑ": 8.9, "hole_masses_by_direction_mₑ": {"along a": 5.0, "along c": 9.9, "along b": 27}, "hole_density_of_states_mass_mₑ": 8.5, "effective_density_of_valence_states_at_300_K_per_cm3": 6.2e+20, "valence_top_at": "Γ", "distance_to_the_next_valence_band_eV": 0.0}, "structure": {"cell": {"a": 11.066, "b": 12.274, "c": 6.943}, "sites": [["Cs", "4b", 0.25, 0.0831, 0.0045], ["Sr", "4a", 0, 0, 0.4838], ["Sr", "4b", 0.25, 0.3513, 0.2608], ["Sr", "8c", 0.03, 0.2863, 0.6309], ["B", "4a", 0, 0, 0.9165], ["B", "4b", 0.25, 0.1254, 0.4512], ["B", "4b", 0.25, 0.3305, 0.8433], ["O", "4a", 0, 0, 0.1145], ["O", "4b", 0.25, 0.0383, 0.5727], ["O", "4b", 0.25, 0.3464, 0.6479], ["O", "8c", 0.0264, 0.4046, 0.3169], ["O", "8c", 0.1414, 0.1704, 0.382], ["O", "8c", 0.1414, 0.3167, 0.9432]], "relaxed_in": "r²SCAN", "starting_structure": "a guess, made by putting other elements into another crystal's structure, and relaxing or resizing it with learned potentials"}, "ground_state": {"method": "r²SCAN", "program": "dft", "energy_above_hull_meV_per_atom": 0, "magnetic_order": "none"}, "run_times": {"this_property": ["r²SCAN single point with band energies, 6 runs (34 atoms, 24 k-points): from 15 s (bands at 28 k-points) to 3.3 min (bands at 179 k-points) on 16 vCPUs (Intel Xeon), summing to 8.1 min.", "BoltzTraP2, band interpolation and Boltzmann transport (34 atoms, 6 bands, 465 irreducible k-points): 7 s on 4 vCPUs (Intel Xeon).", "Together these used 2.2 vCPU-hours."]}}